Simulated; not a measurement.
{"property": "segregation of a dopant, solute or vacancy to a planar fault", "host": "SiC", "host_structure": "4H", "fault": "double Shockley stacking fault (6,2) on (0 0 0 1)", "guest": "Se on a site of Si, neutral", "series": ["Guests on sites of Si at the double Shockley stacking fault (6,2) on (0 0 0 1) in 4H-SiC"], "definition": "A segregation energy is that of the cell with the guest at a site, less that with it at the reference, 14.2 Å from the fault's middle. A negative one means that the fault binds the guest. The fault's numbers are Zhdanov's, counted towards the Si face. The record is for this charge alone, which needn't be the stable one. The perfect crystal has two unlike sites, and the reference is the lower, which is cubic. Far from the fault the hexagonal one lies 0.284 eV higher in r²SCAN, and that much of such a site's energy isn't the fault's doing.", "method": "r²SCAN in VASP 6.6.1, with plane waves and PAW, in a fixed periodic cell of 288 sites, in which the faults lie 30 Å apart and the guest 10.7 Å from its images. The learned potential PET-MAD, which knows no charge, relaxed 24 starts, with the guest or its neighbours pushed off each site. r²SCAN relaxed every atom, from each ideal site, and from six pushes of the guest or a neighbour, shaken and without symmetry. It took the PAW files C, Si and Se, and our own optimiser moved the atoms. Any Bader charges are critic2's, on VASP's grid, and any moments are within the PAW spheres. The plane waves had a cutoff of 500 eV, with Gaussian smearing of 0.01 eV, and energies are taken to zero width. The k-mesh was 2×2×1, shifted off Γ. Each final structure was run with and without spin, unless it had closed shells and a gap of over 0.4 eV, and the lower state kept. HSE06 and PBEsol repeated the main sites as single points on r²SCAN's structures, at 500 and 500 eV. The structures were scaled by 1.001 for PBEsol, which brings the pure host to that functional's own volume. HSE06 began from r²SCAN's spin, at the one k-point (¼, ¼, ¼) and with a coarser grid for the orbitals, and its energies add r²SCAN's change from those to its own mesh and grid. There is no spin–orbit coupling, and no vibration or temperature. Neighbours are listed out to 2.30 Å, or to 1.22 times the nearest one's distance if that is more. The clean fault's and the perfect crystal's values are from smaller cells, with their own meshes and cutoffs.", "known_errors": "No segregation energy has been checked against a measurement. Wider or longer cells moved ten guests' energies by 0.003 eV (3%) on average, and at most by 0.019. A search with about three times the starts, and harder shakes, changed one of 32 cases drawn at random by over 0.01 eV: an interstitial H, by 0.08. None of those guests had a lone pair. Any checks and tests that are quoted were made in another program, our DFT code, on like cells. On 33 cases in semiconductors, the two programs' segregation energies differed on average by 0.005 eV (2%) in r²SCAN and 0.004 (2%) in HSE06, and at most by 0.04 of 1.5 eV.", "doubts": ["Some of these results are doubtful; see the notes after them."], "lowest_site_near_the_fault": {"height_ang": 1.57}, "sites": [{"height_ang": -0.95, "r2SCAN": {"without_the_guest": {"stacking": "cubic", "neighbours_ang": "3 C at 1.883, 1 C at 1.888"}, "neighbours_ang": "2 C at 1.947, 1 C at 1.953", "move_off_the_site_ang": 0.48, "bader_charge_e": 0.5, "gap_on_a_mesh_that_misses_the_band_edges_eV": 0.82}}, {"height_ang": 1.57, "r2SCAN": {"without_the_guest": {"stacking": "cubic", "neighbours_ang": "3 C at 1.883, 1 C at 1.888"}, "neighbours_ang": "3 C at 1.942", "move_off_the_site_ang": 0.49, "bader_charge_e": 0.4, "gap_on_a_mesh_that_misses_the_band_edges_eV": 0.86}}, {"height_ang": -3.46, "r2SCAN": {"without_the_guest": {"stacking": "cubic", "neighbours_ang": "3 C at 1.883, 1 C at 1.888"}, "neighbours_ang": "2 C at 1.946, 1 C at 1.951", "move_off_the_site_ang": 0.49, "bader_charge_e": 0.4, "gap_on_a_mesh_that_misses_the_band_edges_eV": 0.8}}, {"height_ang": 4.08, "r2SCAN": {"without_the_guest": {"stacking": "cubic", "neighbours_ang": "4 C at 1.884"}, "neighbours_ang": "3 C at 1.941", "move_off_the_site_ang": 0.51, "bader_charge_e": 0.4, "gap_on_a_mesh_that_misses_the_band_edges_eV": 0.91}}, {"height_ang": -13.53, "r2SCAN": {"without_the_guest": {"stacking": "hexagonal", "neighbours_ang": "3 C at 1.885, 1 C at 1.892"}, "neighbours_ang": "2 C at 2.111, 2 C at 2.120", "move_off_the_site_ang": 0.02, "bader_charge_e": 0.7, "gap_on_a_mesh_that_misses_the_band_edges_eV": 0.22}}, {"height_ang": 14.15, "role": "the reference", "stands_at_eV": 0.0, "r2SCAN": {"without_the_guest": {"stacking": "cubic", "neighbours_ang": "4 C at 1.883"}, "neighbours_ang": "2 C at 1.989, 1 C at 1.993, 1 C at 2.409", "move_off_the_site_ang": 0.05, "bader_charge_e": 0.7, "gap_on_a_mesh_that_misses_the_band_edges_eV": 0.47}}], "relaxation_volume_at_the_reference_from_the_cell's_pressure_r2SCAN_ang3": 8.8, "clean_fault_r2SCAN": {"energy_mJ_per_m2": -1.0, "expansion_along_the_normal_ang": -0.014, "volume_for_each_site_ang3": 10.31}, "perfect_crystal_r2SCAN": {"space_group": "P6_3mc (186)", "unstrained_cell_to_which_the_indices_refer": {"a_ang": 3.076, "b_ang": 3.076, "c_ang": 10.071, "alpha": 90.0, "beta": 90.0, "gamma": 120.0}, "bulk_modulus_at_fixed_shape_and_sites_GPa": 228, "unstrained_gap_on_its_own_denser_mesh_eV": 2.61}, "structures_r2SCAN": {"about": "The atoms are those nearest the guest, in Å from it, with z along the fault's normal.", "cell_ang": [[9.228, -5.328, 0.0], [0.0, 10.655, 0.0], [-1.538, 0.888, 30.199]], "at_a_height_of_-0.95_ang": ["Se 0.000 0.000 0.000", "C -1.264 -1.207 -0.858", "C 0.413 1.698 -0.858", "C 0.418 -0.242 1.893", "C 1.974 -1.140 -0.809", "Si -1.178 0.680 2.370", "Si -2.722 -0.208 -0.150", "Si -1.181 2.461 -0.150", "Si 1.971 2.466 -0.162", "Si -1.150 -2.940 -0.162", "Si 1.975 0.670 2.384", "Si 0.406 -2.046 2.384", "Si -1.152 -1.130 -2.730", "Si 0.402 1.562 -2.730", "C -2.698 1.557 -0.800", "C -2.697 -0.233 1.737", "C -1.146 2.451 1.737", "Si 3.452 -0.231 -0.166", "Si 1.926 -2.875 -0.165", "Si 1.927 -1.113 -2.665"], "at_the_reference": ["Se 0.000 0.000 0.000", "C 1.623 -0.935 -0.668", "C -1.624 -0.935 -0.668", "C 0.001 -0.020 1.993", "C 0.000 2.263 -0.825", "Si -1.555 -2.674 -0.015", "Si 1.555 -2.674 -0.016", "Si 1.560 0.939 2.506", "Si -1.558 0.939 2.506", "Si 3.098 0.064 -0.025", "Si -3.098 0.064 -0.025", "Si 0.001 -1.797 2.534", "Si 1.542 -0.840 -2.573", "Si -1.544 -0.840 -2.573", "C -0.001 0.077 -3.145", "Si 1.542 2.787 -0.062", "Si -1.542 2.787 -0.062", "Si -0.001 1.926 -2.577"]}, "notes_on_the_results": {"doubts": ["The lowest form found isn't the same at every site, so a lower one may have been missed at some.", "The guest or a neighbour lies off its site at the reference, and some sites have another form or direction, which feels its images differently. In five such cases, our DFT code's r²SCAN energies in a cell with twice the sites differed by 0.01 to 0.04 eV (2 to 28%) at the main site, and by up to 0.09 eV at others."]}, "run_times": ["r²SCAN relaxation of the perfect crystal, in VASP (8 atoms): 614 s on 16 vCPUs (AMD EPYC).", "r²SCAN relaxation of a fault, with single points of it and of the perfect crystal, in VASP (24 atoms): 540 s on 32 vCPUs (AMD EPYC).", "a search of a guest's sites and forms on the learned potential PET-MAD (288 atoms): 109 s on 16 vCPUs (Intel Xeon).", "r²SCAN runs of the wide cell without a guest, in VASP, 2 runs (288 atoms): 863 to 5,371 s each on 32 vCPUs (AMD EPYC, Intel Xeon).", "r²SCAN relaxation and single point of a guest at one site, in VASP, 42 runs (288 atoms): 3,056 to 16,898 s each on 32 vCPUs (AMD EPYC, Intel Xeon).", "HSE06 single points on r²SCAN's structures, in VASP, 3 runs (288 atoms): 2,108 to 3,301 s each on 32 vCPUs (AMD EPYC).", "PBEsol search for the perfect crystal's volume, in VASP (8 atoms): 41 s on 16 vCPUs (AMD EPYC).", "PBEsol single points on r²SCAN's structures, in VASP, 3 runs (288 atoms): 422 to 2,806 s each on 32 vCPUs (AMD EPYC)."]}